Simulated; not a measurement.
{"formula": "Ag7Ge", "space_group": "Fm-3m", "property": "Bader charges", "method": {"name": "r²SCAN, with Bader's analysis of the density", "program": "our DFT code", "known_error": "In our tests on over 100 crystals, our DFT code's and VASP's mean charges of an element differed by 0.01 e in the median, and by about 0.3 e at most, in perchlorates, where our DFT code's match a calculation with all the electrons."}, "notes": ["A Bader charge is not an oxidation state: in a salt it's usually smaller, and in an alloy it also counts how the atoms share the space.", "Our own script averages the atoms' charges, and gives any maximum of the density on a bond between two like atoms of a non-metal or metalloid to those atoms.", "Electrons between the atoms, as in an electride, count as an atom's unless the density has a maximum there."], "values": {"mean_charges_e": {"Ag": 0.0, "Ge": 0.01}, "mean_basin_volumes_Å3": {"Ag": 17.2, "Ge": 17.8}}, "structure": {"cell": {"a": 8.213}, "sites": [["Ag", "4a", 0, 0, 0], ["Ag", "24d", 0, 0.25, 0.25], ["Ge", "4b", 0.5, 0.5, 0.5]], "relaxed_in": "r²SCAN", "starting_structure": "a guess, made by putting other elements into a known structure and scaling its cell"}, "ground_state": {"method": "r²SCAN", "program": "our DFT code", "energy_above_hull_meV_per_atom": 69, "magnetic_order": "none"}, "run_times": {"this_property": ["Our DFT code, r²SCAN single point with Bader charges (8 atoms, 9×9×9 k-mesh): 9 s on 4 vCPUs (AMD EPYC)."]}}